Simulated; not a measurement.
{"film": "amorphous In–Ga–Zn oxide (In:Ga:Zn = 4:1:1)", "defect": "an added N₂ molecule", "series": "N₂ molecules in amorphous In–Ga–Zn oxide (In:Ga:Zn = 4:1:1), from site to site", "method": "Plane-wave PAW DFT in our DFT code, at the one k-point (¼, ¼, ¼) and at the film's own fixed lattice. r²SCAN found the structures, with the middle of a smooth cutoff at 330 eV in the searches and then at 540 eV. HSE06, DD-PBE0 and HISS are single points at those structures, at 510 eV. DD-PBE0 has 1/ε∞ = 0.257 of exact exchange, by the film's calculated ε∞, and HISS is a double range-separated hybrid. An even number of electrons was relaxed without spin, and then tested for a lower magnetic state in r²SCAN, but not in the hybrids. \"HSE06, relaxed\" is no single point, but has each structure converged again in HSE06. At each charge DFT relaxed starting structures about the site. Where a first round of those gave a form of the wanted sort, with an even number of electrons, a learned potential proposed more. The lowest form of that sort was taken, which needn't be the lowest in the cell. Where hops were searched, it then settled, step by step, into any lower minimum that it reaches with its charge kept, either over less than 0.2 eV or, if that minimum is no hop away, by a way no higher than its lowest hop. The film wasn't annealed about it. Only whole, neutral N₂ was searched. The first starts lay within about 3.5 Å of the chosen O, and were followed wherever they relaxed to. No dispersion correction was added, which would lower a molecule's energy in the film. Its turning and rattling are treated as harmonic vibrations, which is crude in a wide void. A hop moves the defect by over 1.5 Å, or changes which anions are bonded to each other. It keeps its charge all the way, and in r²SCAN has a barrier back of at least 0.15 eV. Ways on which the charge leaves for a band weren't aimed at, and don't count. A hop may only cross the void that it's in, and leaving that can take several times as much, so the lowest doesn't show how mobile it is. It starts beside its cell's widest void, so the barriers to leaving that are probably higher than those between narrower places. A hop's barrier is r²SCAN's highest saddle over the start, with no zero-point energy or correction for images. Where it has several, those within 0.1 eV of that one were tested too, and some lower ones, as where its prefactor is large. Its rate adds the waiting time over any of them that lengthens the wait by a quarter or more in some method. An untested one may still be the slowest. A rate is along that one way, and counts no time in any minimum but the start. A hop's end may fall further. A single hop may be undone, so these aren't the activation energies of diffusion. Climbing-image nudged elastic bands (NEBs) ran towards the likeliest neighbouring minima. A saddle was sought at each hump, and any that converged was relaxed down both sides, until saddles, or NEBs with no hump, joined the two ends, or a few rounds had run. The lowest hops found are given, with each sort of end in turn. Rates are from harmonic transition-state theory with quantum modes and no thermal expansion, times Skodje and Truhlar's tunnelling factor for a parabolic barrier. A prefactor is one saddle's rate divided by exp(−barrier/kT), so it includes the zero-point energy, which the barrier leaves out. Every method's rate has r²SCAN's prefactor, in which any other mode within 15 cm⁻¹ of zero counts as 15. The modes are the whole cell's, at the lower cutoff. Structures and charges are r²SCAN's. A way that was still unjoined after a few rounds of NEBs was dropped, unless those put it under every joined hop, in which case more were run. In, Ga and Zn count as bonded to O, F or N within 2.65, 2.35 and 2.5 Å, and to Cl within 0.35 more. Two anions are bonded within 2.1 Å, or 2.3 with Cl. A metal's count of O leaves out an added O₂. Its bond to O is broken or made if it passes that length by 0.15 Å on both sides.", "film's_making": "The film is modelled by 7 cubic, periodic and stoichiometric cells of 174 atoms, with no surface and no hydrogen of their own. A learned potential cooled each from a melt, at 10 K/ps from 1,900 to 700 K, at no pressure. 1 more of this film's cells was dropped for beginning to crystallise. r²SCAN relaxed the cells to zero pressure, though a cube keeps a shear stress of about 1 GPa, and aged them: it put a vacancy (neutral, and +2) or a proton at each O, or a hydride beside each metal atom, relaxed, undid that and relaxed again, and kept any form that was over 0.04 eV lower with no O–O or metal–metal bond. A wider search can still find lower ones. A sputtered or ALD film isn't made so, and its structure may differ.", "known_errors": "At 14 sites of seven such defects in two compositions, r²SCAN's search was repeated with about twice the starts and paths. Two, of F and Cl in an O's place, found lower starts and hadn't ended. Of the others' 14 lowest barriers, eight stayed within 0.05 eV, and six fell, by 3 to 23%, so a lower hop is often missed. Converged again in cells four times as large, in r²SCAN at the lower cutoff, 13 barriers moved by 0.06 eV (root mean square; 4% of their mean), and one of them by about 20%. Another, which moves 26 atoms, didn't converge there. At the same structures, 94 r²SCAN barriers, none of them O₂'s, differed in VASP by 0.05 eV (root mean square; 4% of their mean), and the oxide ion's by 9%. Against the RPA at the same structures, 131 barriers of F, Cl, N₂ and the oxide ion differed by 8% in r²SCAN, 4% in HSE06, 5% in DD-PBE0 and 14% in HISS (root mean squares, over their mean of 1.3 eV). These defects' prefactors weren't tested, and nor was the harmonic approximation.", "lab_check": "We know of no measured barrier or rate that is surely this defect's, so these values are unchecked.", "cell": {"atoms": "In48 Ga12 Zn12 O102", "side_Å": 13.16, "film's_density_g/cm³": 6.37}, "site": "cell 1, site 143, an O that was chosen beside its cell's widest void, though its defect then led to a lower form of the cell", "charges": [{"charge": "0", "start": {"it_is": "an N₂ molecule", "bonds": ["N–N at 1.096 Å"], "its_anions": [{"atom": "N", "its_metals_(and_how_many_O_each_has)": "none", "Bader_charge_e": 0.02}, {"atom": "N", "its_metals_(and_how_many_O_each_has)": "In at 2.41 Å (5 O)", "Bader_charge_e": -0.15}]}, "search": "24 relaxations at neighbouring places, 36 NEBs and 24 saddles, some of which may be the same", "hops": [{"hop": "N₂ moves to another place", "its_move_Å": 3.65, "saddles_on_the_way": 7, "film's_change": {"furthest_move": "N by 4.05 Å", "move_over_0.5_Å": "2 N, 2 Zn, 11 O and 1 In", "bonds_broken": "3 In–O, 1 Ga–O and 4 Zn–O", "bonds_made": "3 In–O and 4 Zn–O"}, "saddle": {"its_unstable_mode_moves_most": "Zn", "bonds": ["N–N at 1.107 Å"], "its_anions": [{"atom": "N", "its_metals_(and_how_many_O_each_has)": "In at 2.54 Å (5 O)", "Bader_charge_e": -0.03}, {"atom": "N", "its_metals_(and_how_many_O_each_has)": "Zn at 2.11 Å (3 O)", "Bader_charge_e": -0.14}], "atoms_within_3.5_Å_of_the_moving_N_xyz": "N 0.00 0.00 0.00; N -0.65 0.30 0.84; Zn 2.11 0.11 -0.13; O -0.82 -2.16 -0.67; O 1.65 1.73 -0.98; O 0.30 -0.77 2.53; In -0.21 2.17 -1.90; In -2.15 -1.04 -1.81; O 2.45 1.02 1.54; O -1.18 0.62 -2.82; O -2.68 1.60 0.09; Zn 1.59 2.90 0.75; O -0.16 3.40 -0.19; Zn -1.83 -2.75 0.87; In -3.09 0.12 1.56", "imaginary_wavenumber_cm⁻¹": 36}, "end": {"it_is": "an N₂ molecule", "bonds": ["N–N at 1.093 Å"], "its_anions": [{"atom": "N", "its_metals_(and_how_many_O_each_has)": "none", "Bader_charge_e": -0.06}, {"atom": "N", "its_metals_(and_how_many_O_each_has)": "none", "Bader_charge_e": -0.04}]}, "end_over_the_start_eV": {"r²SCAN": 0.02, "HSE06": -0.01, "DD-PBE0": -0.02, "HISS": -0.1, "HSE06, relaxed": -0.03}, "barrier_eV": {"r²SCAN": 1.28, "HSE06": 1.23, "DD-PBE0": 1.23, "HISS": 1.14, "HSE06, relaxed": 1.24}, "barrier's_range_across_methods": {"eV": 0.14, "percent_of_their_mean": 11}, "repeats": [{"method": "Exact exchange with RPA correlation in our DFT code, on r²SCAN's orbitals, with a screening cutoff of 200 eV and at the same k-point and structures. The program warns of so coarse a mesh, but in one InGaZnO₄ cell a 2×2×2 one moved a level and two barriers of vacancies or H by under 0.01 eV (about 1% of a barrier).", "barrier_eV": 1.43}, {"method": "r²SCAN in VASP 6.6.1, with its usual PAW potentials (In_d, Ga_d, Zn, O and N), at 600 eV and at the same k-point and structures. Where a filled level lies within 0.5 eV of the conduction edge, the lower of a singlet and a triplet is taken. A charged cell's PBEsol start warns of BRMIX, as it begins from neutral atoms.", "barrier_eV": 1.38}], "zero-point_change_eV": 0.09, "rates": {"100 °C": {"prefactor_THz": 0.017, "log10_of_the_rate_per_second": {"r²SCAN": -7.0, "HSE06": -6.4, "DD-PBE0": -6.4, "HISS": -5.2, "HSE06, relaxed": -6.5}, "range_in_decades": 1.8}, "250 °C": {"prefactor_THz": 0.025, "log10_of_the_rate_per_second": {"r²SCAN": -1.9, "HSE06": -1.5, "DD-PBE0": -1.5, "HISS": -0.6, "HSE06, relaxed": -1.5}, "range_in_decades": 1.3}, "400 °C": {"prefactor_THz": 0.028, "log10_of_the_rate_per_second": {"r²SCAN": 0.9, "HSE06": 1.2, "DD-PBE0": 1.2, "HISS": 1.9, "HSE06, relaxed": 1.2}, "range_in_decades": 1.0}}, "notes": ["Much of the cell rearranges on the way, so its barrier and prefactor may depend strongly on the cell's size."]}], "barriers_of_the_other_hops_that_were_found,_in_r²SCAN_at_the_lower_cutoff_eV": [1.9, 2.05, 2.26], "notes": ["The search also has a saddle that r²SCAN converged from a structure to which HSE06 had carried a higher one."]}], "note_on_the_runs": "A run of rough relaxations has up to four, with the time of all and the steps of the longest.", "run_times": ["rough r²SCAN relaxations of a search, in our DFT code, 6 runs (176 atoms): 742 to 1,017 s each on 4 vCPUs (AMD EPYC, Intel Xeon).", "rough r²SCAN bands, with their saddles and descents, in our DFT code, 36 runs (176 atoms): 289 to 14,048 s each on 4 vCPUs (AMD EPYC, Intel Xeon).", "r²SCAN saddle search and single point, in our DFT code, 2 runs (176 atoms): 482 to 604 s each on 8 vCPUs (Intel Xeon).", "HSE06 saddle search and single point, in our DFT code, 2 runs (176 atoms): 37 to 70 s each on one H100.", "a rough r²SCAN saddle and its descents, in our DFT code (176 atoms): 722 s on 4 vCPUs (AMD EPYC).", "single points in HSE06, DD-PBE0, HISS, with the search for lower states, in our DFT code, 2 runs (176 atoms): 40 to 42 s each on one H100.", "r²SCAN relaxation and single point, in our DFT code (176 atoms): 367 s on 8 vCPUs (Intel Xeon).", "HSE06 relaxation and single point, in our DFT code (176 atoms): 25 s on one H100.", "the whole cell's rough r²SCAN force constants, by finite differences, in our DFT code, 2 runs (176 atoms): 264 to 279 s each on one H100.", "single point with r²SCAN, then the RPA, in our DFT code, 2 runs (176 atoms): 322 to 323 s each on one H100."]}